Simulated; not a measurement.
{"material": "amorphous La₅₁Al₃₇Si₁₂ oxide", "family": "silicate, aluminate and oxynitride glasses", "design": {"Al": 37, "Mg": 0, "Sr": 0, "La": 51, "Y": 0, "Sc": 0, "Ta": 0, "Ti": 0, "nitrogen": 0}, "nominal_atomic_percent": {"La": 19.92, "Al": 14.45, "Si": 4.69, "O": 60.94}, "method": "One small cell of this glass, which a learned potential quenched from the melt. r²SCAN in the DFT code relaxed the atoms without spin, in a cell whose volume the potential had set, and HSE06 was run on the result. A gap lies between a cell's highest filled and lowest empty levels at Γ, so tail and defect states count. The formation energy is from the elements' crystals and O₂ and N₂ molecules, with no correction. The quench is many orders of magnitude faster than any real melt's, and the glass has no hydrogen or pores, so a deposited film may be denser or lighter. This composition may crystallise or unmix when it is really melted.", "check_against_measurements": "None of these values has been checked against measurements.", "atoms_in_the_cell": {"Al": 12, "La": 16, "O": 50, "Si": 4}, "shows_crystalline_order": false, "formation_energy_ev_per_atom": -3.412, "r2scan_gap_ev": 4.284, "hse06_gap_ev": 5.395, "relaxation": {"converged": true, "steps": 7, "energy_change_ev": -0.097, "largest_force_left_ev_per_angstrom": 0.051}, "structure_from_the_learned_potential": {"cubic_cell_side_angstrom": 10.648, "positions_angstrom": {"Al": [[5.913, 3.406, 8.46], [5.932, 7.93, 0.151], [2.641, 9.553, 6.503], [5.415, 8.744, 5.509], [5.007, 0.572, 7.718], [2.056, 6.13, 3.021], [0.529, 10.502, 9.796], [3.452, 9.036, 9.363], [0.051, 0.568, 6.835], [10.163, 3.93, 8.919], [8.138, 1.946, 8.134], [1.4, 5.402, 0.12]], "La": [[9.941, 3.998, 5.153], [7.43, 6.008, 7.434], [1.936, 2.394, 1.483], [2.346, 9.365, 1.667], [7.591, 0.415, 4.834], [8.925, 9.824, 1.408], [4.823, 4.851, 0.346], [6.964, 6.582, 3.536], [2.472, 2.683, 8.151], [10.391, 7.845, 5.057], [3.452, 6.175, 7.047], [8.482, 3.138, 1.082], [5.592, 1.007, 0.422], [0.242, 7.375, 8.553], [7.662, 9.383, 8.507], [3.659, 0.868, 4.354]], "O": [[7.4, 3.421, 7.463], [1.783, 9.254, 9.901], [9.269, 7.686, 2.719], [6.334, 3.227, 10.194], [0.557, 3.88, 10.42], [3.412, 2.919, 10.452], [6.624, 8.947, 4.212], [0.87, 9.7, 6.319], [5.618, 7.094, 6.065], [5.925, 10.14, 6.565], [2.11, 5.933, 9.262], [3.766, 0.526, 1.868], [5.398, 4.213, 4.558], [6.051, 6.675, 1.384], [1.098, 6.749, 6.453], [4.427, 10.471, 9.211], [6.604, 7.438, 9.221], [4.773, 2.302, 7.783], [9.706, 9.523, 9.713], [5.78, 1.631, 3.978], [3.19, 3.908, 6.099], [1.564, 0.452, 3.355], [8.919, 0.752, 7.02], [0.818, 0.859, 8.396], [0.574, 0.454, 0.787], [9.433, 5.523, 8.764], [6.277, 3.655, 2.198], [6.844, 9.427, 0.371], [3.711, 9.14, 5.125], [7.733, 1.076, 1.595], [9.644, 10.536, 3.758], [3.146, 3.067, 3.565], [8.994, 8.03, 7.133], [3.3, 0.528, 6.799], [0.172, 6.548, 0.789], [4.174, 8.204, 0.067], [8.597, 5.893, 5.184], [3.136, 8.426, 7.757], [0.26, 1.584, 5.386], [6.775, 0.93, 8.661], [7.882, 3.0, 4.313], [1.741, 7.836, 3.123], [0.328, 5.658, 3.341], [0.279, 3.548, 7.382], [5.16, 5.005, 8.463], [10.481, 2.45, 2.994], [8.723, 5.261, 2.07], [3.254, 5.681, 4.209], [2.5, 5.267, 1.509], [9.128, 2.571, 9.422]], "Si": [[0.144, 1.072, 3.822], [9.952, 6.292, 2.161], [3.723, 4.177, 4.595], [6.364, 3.142, 3.726]]}}, "structure_relaxed_by_dft": {"cubic_cell_side_angstrom": 10.648, "positions_angstrom": {"Al": [[5.91, 3.406, 8.457], [5.929, 7.937, 0.138], [2.641, 9.543, 6.516], [5.416, 8.739, 5.493], [5.008, 0.577, 7.706], [2.061, 6.138, 3.006], [0.525, 10.494, 9.789], [3.454, 9.034, 9.356], [0.071, 0.583, 6.859], [10.166, 3.92, 8.925], [8.142, 1.957, 8.143], [1.391, 5.398, 0.107]], "La": [[9.998, 4.015, 5.14], [7.449, 6.006, 7.439], [1.936, 2.401, 1.474], [2.357, 9.358, 1.645], [7.585, 0.433, 4.833], [8.916, 9.826, 1.398], [4.802, 4.872, 0.324], [6.99, 6.544, 3.514], [2.491, 2.69, 8.152], [10.381, 7.845, 5.052], [3.466, 6.177, 7.041], [8.466, 3.143, 1.081], [5.567, 1.012, 0.403], [0.233, 7.379, 8.535], [7.647, 9.394, 8.498], [3.636, 0.872, 4.361]], "O": [[7.407, 3.437, 7.487], [1.783, 9.247, 9.886], [9.256, 7.668, 2.702], [6.344, 3.252, 10.198], [0.578, 3.858, 10.419], [3.445, 2.87, 10.458], [6.634, 8.957, 4.199], [0.867, 9.685, 6.384], [5.628, 7.091, 6.043], [5.922, 10.146, 6.543], [2.109, 5.894, 9.242], [3.768, 0.542, 1.869], [5.384, 4.21, 4.608], [6.045, 6.696, 1.387], [1.091, 6.741, 6.427], [4.449, 10.46, 9.203], [6.572, 7.452, 9.196], [4.776, 2.307, 7.757], [9.694, 9.527, 9.71], [5.77, 1.641, 3.994], [3.141, 3.911, 6.077], [1.557, 0.444, 3.353], [8.937, 0.765, 7.029], [0.83, 0.894, 8.422], [0.575, 0.434, 0.784], [9.441, 5.517, 8.767], [6.268, 3.685, 2.236], [6.844, 9.438, 0.354], [3.71, 9.146, 5.127], [7.735, 1.077, 1.64], [9.65, 10.53, 3.787], [3.157, 3.086, 3.537], [8.991, 8.0, 7.147], [3.295, 0.521, 6.802], [0.15, 6.519, 0.777], [4.163, 8.201, 0.072], [8.64, 5.906, 5.193], [3.164, 8.414, 7.752], [0.307, 1.574, 5.397], [6.772, 0.958, 8.666], [7.867, 3.016, 4.339], [1.738, 7.837, 3.113], [0.34, 5.65, 3.331], [0.272, 3.548, 7.382], [5.104, 4.98, 8.467], [10.463, 2.428, 3.011], [8.726, 5.24, 2.104], [3.26, 5.694, 4.201], [2.499, 5.271, 1.49], [9.122, 2.573, 9.444]], "Si": [[0.147, 1.062, 3.841], [9.95, 6.278, 2.157], [3.707, 4.184, 4.587], [6.353, 3.153, 3.759]]}}, "run_times": ["a learned potential's quench at 7 K/ps in LAMMPS, 4 melts to a run, 4 runs (399 to 402 atoms): 2,595 to 2,689 s each on 4 vCPUs (AMD EPYC).", "a learned potential's quench of 6 small cells in LAMMPS (82 atoms): 190 s on 4 vCPUs (AMD EPYC).", "r²SCAN relaxation, 6 runs (79 to 82 atoms): 31 to 164 s each on 16 vCPUs (AMD EPYC, Intel Xeon).", "r²SCAN single point, 6 runs (79 to 82 atoms): 7 to 15 s each on 16 vCPUs (AMD EPYC, Intel Xeon).", "HSE06 single point, 6 runs (79 to 82 atoms): 15 to 60 s each on 16 vCPUs (AMD EPYC, Intel Xeon)."]}